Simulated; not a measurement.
{"subject": "Diffusion of Cl in place of N, with one N vacancy, along the (11-22) twin boundary of TaN (WC type)", "series": ["Vacancies, alone or with a guest, diffusing along the (11-22) twin boundary of TaN (WC type), in which the moving element changes", "Diffusion of Cl in place of N, with one N vacancy, along grain boundaries of TaN (WC type), in which the boundary changes"], "method": "Plane-wave PAW r²SCAN, at a cutoff of 510 eV, with no spin–orbit coupling, zero-point energy, tunnelling or entropy. The periodic cell has 208 sites and one defect, 9.7 Å from its images. Its size is fixed, as are the atoms at its second boundary, 14.3 Å away. The perfect crystal's cell has 128 sites, and meshes that are about as dense. A learned potential proposed the defect's forms and the hops between them, some of several atoms at once, within about 4.5 Å of the boundary. An optimiser of ours then relaxed on r²SCAN's forces the forms that might be lowest, and the forms and saddles of the lowest routes, aiming at 0.03 eV/Å, on 4 k-points and with a Gaussian smearing of 0.25 eV. Those runs had no spin. Hops in which atoms pass from site to site in a ring round the cell were left out. Each relaxed hop was traced from end to end, in steps that move no atom by more than about 1 Å, so a short one may have no points but its ends and its top. No frequencies were calculated. Each energy is a single point on 24 k-points, with a search for lower electronic states, extrapolated from a smearing of 0.15 eV. There the program solves a few k-points and interpolates to the rest, and the search's trials take a coarser mesh. The other methods are such single points on r²SCAN's deciding structures, on 24 k-points, scaled to their own volume of TaN: PBEsol (480 eV, lengths × 0.9954) and RPBE (480 eV, lengths × 1.0098). Lengths, charges and moments are r²SCAN's. A route is a chain of hops that carries Cl on without end, at least partly along the named direction, and its migration barrier is its highest point over that defect's lowest form. A guest and its vacancy or extra atom travel together, within about half the cell's width, so routes on which they part are left out. Of the host's atoms only N was sent from site to site, so forms and routes with antisites weren't sought, though any that turned up count. They could raise or lower the barrier. Each migration barrier counts from the lowest state in its own cell, so where the boundary binds the mover it can have a higher one than the crystal and still carry more.", "known_errors": "In random cases without a gap, a second search, twice as hard and on another potential, changed the easiest direction's value by 0.03 eV on average (2% of the mean value), and by over 0.1 eV in 4 of 32, and the other direction's by 0.02 eV on average (1% of the mean value), and by over 0.1 eV in 3 of 32. In tests, mostly of metals' grain boundaries, a new search in a cell of about twice the area changed the easiest direction's value by 0.15 eV on average (8% of the mean value), and by over 0.1 eV in 7 of 12, and the other direction's by 0.13 eV on average (6% of the mean value), and by over 0.1 eV in 3 of 11. One ordered boundary or interface at 0 K isn't a real one, which is more disordered and has many routes.", "lab_check": "Too few measurements could be compared to pass or fail our migration barriers in conducting compounds. The mean error of r²SCAN was 1.56 eV for 3 loosely measured activation energies of guests in films of TiN (205% of their size, with all of ours too high). Such measurements disagree widely, and a film may have open gaps between its grains.", "clean_boundary": {"method": "r²SCAN", "crystal": "WC type", "disorientation_deg": 103.69, "energy_J_m2": 2.874, "excess_volume_A": 0.91, "work_of_separation_J_m2": 3.83, "roomiest_hole_radius_A": 2.39, "roomiest_hole_radius_in_the_bulk_A": 1.84, "repeat_in_coincidence_cells": 1, "found_by": "A search of 1,150 trials on interatomic potentials, ranked by the learned PET-MAD, varied the grains' slide, the boundary's number of atoms and its repeat, at the crystal's composition. r²SCAN relaxed the lowest candidates, and this is the lowest of those that ended soundly, or the simplest that ties with it."}, "doubts": ["Some of these results are doubtful; see the notes after them."], "in_the_perfect_crystal": [{"defect": "Cl in place of N, with one N vacancy", "searched": {"PET-MAD": {"starts": 41, "forms": 16, "paths": 82}, "r²SCAN": {"forms": 8, "paths": 3, "further_tops_looked_at": 2}}, "forms": [{"form": "A", "Cl": {"neighbours_A": {"Ta": [2.33, 2.33, 2.34, 2.36, 2.36, 2.36]}, "next_atom_beyond_those_A": 2.95, "Voronoi_volume_A3": 12.2, "from_the_nearest_N_site_A": 0.05, "Bader_charge_e": -1.08, "moment_muB": 0.01}, "emptiest_N_site_before_it_was_emptied": {"neighbours_A": {"Ta": [2.23, 2.23, 2.23, 2.23, 2.23, 2.23]}, "next_atom_beyond_those_A": 2.88, "Voronoi_volume_A3": 10.8}, "nearest_atom_to_that_site_now_A": 2.24, "Cl_to_that_A": 2.84, "over_the_lowest_form_eV": {"r²SCAN": 0.0}}, {"form": "B", "Cl": {"neighbours_A": {"Ta": [2.33, 2.33, 2.34, 2.34, 2.35, 2.35]}, "next_atom_beyond_those_A": 2.91, "Voronoi_volume_A3": 12.3, "from_the_nearest_N_site_A": 0.05, "Bader_charge_e": -1.08, "moment_muB": 0.02}, "emptiest_N_site_before_it_was_emptied": {"neighbours_A": {"Ta": [2.23, 2.23, 2.23, 2.23, 2.23, 2.23]}, "next_atom_beyond_those_A": 2.88, "Voronoi_volume_A3": 10.8}, "nearest_atom_to_that_site_now_A": 2.23, "Cl_to_that_A": 2.89, "over_the_lowest_form_eV": {"r²SCAN": 0.29}}, {"form": "C", "Cl": {"neighbours_A": {"Ta": [2.34, 2.34, 2.34, 2.34, 2.34, 2.34], "N": [2.91, 2.91, 2.95, 2.95, 2.95, 2.95, 2.95, 2.95]}, "next_atom_beyond_those_A": 3.68, "Voronoi_volume_A3": 12.0, "from_the_nearest_N_site_A": 0.0, "Bader_charge_e": -1.06, "moment_muB": 0.0}, "emptiest_N_site_before_it_was_emptied": {"neighbours_A": {"Ta": [2.23, 2.23, 2.23, 2.23, 2.23, 2.23]}, "next_atom_beyond_those_A": 2.88, "Voronoi_volume_A3": 10.8}, "nearest_atom_to_that_site_now_A": 2.23, "Cl_to_that_A": 5.09, "over_the_lowest_form_eV": {"r²SCAN": 0.55}}, {"form": "D", "Cl": {"neighbours_A": {"Ta": [2.21, 2.21, 2.41, 2.41, 2.41, 2.42], "N": [2.27]}, "next_atom_beyond_those_A": 3.09, "Voronoi_volume_A3": 12.8, "from_the_nearest_N_site_A": 1.55, "Bader_charge_e": -1.32}, "emptiest_N_site_before_it_was_emptied": {"neighbours_A": {"Ta": [2.23, 2.23, 2.23, 2.23, 2.23, 2.23]}, "next_atom_beyond_those_A": 2.88, "Voronoi_volume_A3": 10.8}, "nearest_atom_to_that_site_now_A": 1.56, "Cl_to_that_A": 1.56, "over_the_lowest_form_eV": {"r²SCAN": 4.23}}], "main_hops": [{"hop": 1, "between_forms": ["B", "D"], "atoms_that_move_A": [["Cl", 1.52]], "Cl_at_the_top": {"neighbours_A": {"Ta": [2.21, 2.21, 2.41, 2.41, 2.41, 2.42], "N": [2.27]}, "next_atom_beyond_those_A": 3.09, "Voronoi_volume_A3": 12.8, "Bader_charge_e": -1.32}, "top": "Its higher end, as no barrier was found between the two.", "top_over_its_two_ends_eV": {"r²SCAN": [3.93, 0.0]}, "top_over_the_lowest_form_eV": {"r²SCAN": 4.23}}, {"hop": 2, "between_forms": ["B", "C"], "atoms_that_move_A": [["N", 2.93]], "N_at_the_top": {"neighbours_A": {"Ta": [2.03, 2.03, 2.31, 2.31, 2.34, 2.34], "N": [2.22]}, "next_atom_beyond_those_A": 3.1, "Voronoi_volume_A3": 11.1, "Bader_charge_e": -1.73}, "top_over_its_two_ends_eV": {"r²SCAN": [3.95, 3.69]}, "top_over_the_lowest_form_eV": {"r²SCAN": 4.24}}], "lowest_route_in_any_direction": {"hops_in_a_repeat": 6, "repeat_A": 2.94, "highest_hop": 2, "migration_barrier_eV": {"r²SCAN": 4.24, "PBEsol": 3.74, "RPBE": 3.64}}}], "at_the_boundary": [{"defect": "Cl in place of N, with one N vacancy", "searched": {"PET-MAD": {"starts": 114, "forms": 189, "paths": 686}, "r²SCAN": {"forms": 26, "paths": 25, "further_tops_looked_at": 30}}, "forms": [{"form": "A", "Cl": {"height_A": 0.4, "neighbours_A": {"Ta": [2.43, 2.54, 2.58, 2.65, 2.8], "N": [3.02]}, "next_atom_beyond_those_A": 3.13, "Voronoi_volume_A3": 18.2, "from_the_nearest_N_site_A": 1.86, "Bader_charge_e": -0.9, "moment_muB": 0.01}, "emptiest_N_site_before_it_was_emptied": {"height_A": 1.04, "neighbours_A": {"Ta": [2.05, 2.15, 2.16, 2.16, 2.37]}, "next_atom_beyond_those_A": 2.73, "Voronoi_volume_A3": 12.5}, "nearest_atom_to_that_site_now_A": 1.98, "Cl_to_that_A": 2.31, "over_the_lowest_form_eV": {"r²SCAN": 0.0}}, {"form": "B", "Cl": {"height_A": 0.36, "neighbours_A": {"Ta": [2.47, 2.47, 2.63, 2.63, 2.77], "N": [2.71]}, "next_atom_beyond_those_A": 3.12, "Voronoi_volume_A3": 17.6, "from_the_nearest_N_site_A": 1.83, "Bader_charge_e": -0.89, "moment_muB": 0.01}, "emptiest_N_site_before_it_was_emptied": {"height_A": 1.04, "neighbours_A": {"Ta": [2.05, 2.15, 2.16, 2.16, 2.37]}, "next_atom_beyond_those_A": 2.73, "Voronoi_volume_A3": 12.5}, "nearest_atom_to_that_site_now_A": 1.91, "Cl_to_that_A": 2.86, "over_the_lowest_form_eV": {"r²SCAN": 0.71}}, {"form": "C", "Cl": {"height_A": 0.33, "neighbours_A": {"Ta": [2.48, 2.52, 2.57, 2.69, 2.76], "N": [2.64, 3.01, 3.09]}, "next_atom_beyond_those_A": 3.16, "Voronoi_volume_A3": 17.6, "from_the_nearest_N_site_A": 1.88, "Bader_charge_e": -0.84, "moment_muB": 0.01}, "emptiest_N_site_before_it_was_emptied": {"height_A": 2.12, "neighbours_A": {"Ta": [2.12, 2.14, 2.17, 2.17, 2.29]}, "next_atom_beyond_those_A": 2.77, "Voronoi_volume_A3": 13.0}, "nearest_atom_to_that_site_now_A": 2.12, "Cl_to_that_A": 4.55, "over_the_lowest_form_eV": {"r²SCAN": 0.83}}, {"form": "D", "Cl": {"height_A": 0.34, "neighbours_A": {"Ta": [2.49, 2.54, 2.54, 2.69, 2.75], "N": [2.64, 3.01, 3.05, 3.14]}, "next_atom_beyond_those_A": 3.23, "Voronoi_volume_A3": 17.5, "from_the_nearest_N_site_A": 1.88, "Bader_charge_e": -0.84, "moment_muB": 0.01}, "emptiest_N_site_before_it_was_emptied": {"height_A": 1.04, "neighbours_A": {"Ta": [2.05, 2.15, 2.16, 2.16, 2.37]}, "next_atom_beyond_those_A": 2.73, "Voronoi_volume_A3": 12.5}, "nearest_atom_to_that_site_now_A": 1.97, "Cl_to_that_A": 4.36, "over_the_lowest_form_eV": {"r²SCAN": 0.88}}, {"form": "E", "Cl": {"height_A": 0.31, "neighbours_A": {"Ta": [2.47, 2.54, 2.54, 2.68, 2.79], "N": [2.66, 2.99, 3.04, 3.1]}, "next_atom_beyond_those_A": 3.23, "Voronoi_volume_A3": 17.5, "from_the_nearest_N_site_A": 1.91, "Bader_charge_e": -0.84, "moment_muB": 0.0}, "emptiest_N_site_before_it_was_emptied": {"height_A": 2.12, "neighbours_A": {"Ta": [2.12, 2.14, 2.17, 2.17, 2.29]}, "next_atom_beyond_those_A": 2.77, "Voronoi_volume_A3": 13.0}, "nearest_atom_to_that_site_now_A": 2.07, "Cl_to_that_A": 4.43, "over_the_lowest_form_eV": {"r²SCAN": 0.91}}, {"form": "F", "Cl": {"height_A": 0.23, "neighbours_A": {"Ta": [2.43, 2.46, 2.54, 2.58], "N": [2.78, 2.91, 2.98, 3.01, 3.02]}, "next_atom_beyond_those_A": 3.1, "Voronoi_volume_A3": 16.8, "from_the_nearest_N_site_A": 2.04, "Bader_charge_e": -0.85}, "emptiest_N_site_before_it_was_emptied": {"height_A": 1.04, "neighbours_A": {"Ta": [2.05, 2.15, 2.16, 2.16, 2.37]}, "next_atom_beyond_those_A": 2.73, "Voronoi_volume_A3": 12.5}, "nearest_atom_to_that_site_now_A": 1.92, "Cl_to_that_A": 4.6, "host_atoms_well_off_their_sites": 1, "over_the_lowest_form_eV": {"r²SCAN": 1.36}}, {"form": "G", "Cl": {"height_A": 0.21, "neighbours_A": {"Ta": [2.5, 2.52, 2.68, 2.84], "N": [2.78]}, "next_atom_beyond_those_A": 3.16, "Voronoi_volume_A3": 20.3, "from_the_nearest_N_site_A": 1.48, "Bader_charge_e": -0.81}, "emptiest_N_site_before_it_was_emptied": {"height_A": 2.12, "neighbours_A": {"Ta": [2.12, 2.14, 2.17, 2.17, 2.29]}, "next_atom_beyond_those_A": 2.77, "Voronoi_volume_A3": 13.0}, "nearest_atom_to_that_site_now_A": 1.54, "Cl_to_that_A": 3.98, "host_atoms_well_off_their_sites": 2, "over_the_lowest_form_eV": {"r²SCAN": 1.64}}, {"form": "H", "Cl": {"height_A": 0.01, "neighbours_A": {"Ta": [2.35, 2.4, 2.44, 2.73, 2.9, 3.04], "N": [2.54, 2.55, 2.73, 3.0, 3.01]}, "next_atom_beyond_those_A": 3.47, "Voronoi_volume_A3": 15.5, "from_the_nearest_N_site_A": 2.41, "Bader_charge_e": -0.89, "moment_muB": -0.0}, "emptiest_N_site_before_it_was_emptied": {"height_A": 1.04, "neighbours_A": {"Ta": [2.05, 2.15, 2.16, 2.16, 2.37]}, "next_atom_beyond_those_A": 2.73, "Voronoi_volume_A3": 12.5}, "nearest_atom_to_that_site_now_A": 1.86, "Cl_to_that_A": 3.93, "over_the_lowest_form_eV": {"r²SCAN": 1.77}}, {"form": "I", "Cl": {"height_A": 0.01, "neighbours_A": {"Ta": [2.5, 2.55, 2.55, 2.59, 2.72], "N": [2.65, 2.67, 2.79]}, "next_atom_beyond_those_A": 3.14, "Voronoi_volume_A3": 16.3, "from_the_nearest_N_site_A": 2.11, "Bader_charge_e": -0.88}, "emptiest_N_site_before_it_was_emptied": {"height_A": 1.04, "neighbours_A": {"Ta": [2.05, 2.15, 2.16, 2.16, 2.37]}, "next_atom_beyond_those_A": 2.73, "Voronoi_volume_A3": 12.5}, "nearest_atom_to_that_site_now_A": 2.09, "Cl_to_that_A": 2.5, "host_atoms_well_off_their_sites": 1, "over_the_lowest_form_eV": {"r²SCAN": 2.32}}], "main_hops": [{"hop": 1, "between_forms": ["C", "E"], "atoms_that_move_A": [["Cl", 4.03]], "Cl_at_the_top": {"height_A": 0.03, "neighbours_A": {"Ta": [2.29, 2.35], "N": [2.4]}, "next_atom_beyond_those_A": 2.65, "Voronoi_volume_A3": 17.5, "Bader_charge_e": -0.8}, "top_over_its_two_ends_eV": {"r²SCAN": [1.56, 1.48]}, "top_over_the_lowest_form_eV": {"r²SCAN": 2.39}}, {"hop": 2, "between_forms": ["G", "I"], "atoms_that_move_A": [["Cl", 2.2], ["Ta", 1.59]], "Cl_at_the_top": {"height_A": 0.23, "neighbours_A": {"Ta": [2.49, 2.51, 2.56, 2.62, 3.11], "N": [2.76, 2.81, 2.87, 2.97]}, "next_atom_beyond_those_A": 3.17, "Voronoi_volume_A3": 17.0, "Bader_charge_e": -0.84}, "top_over_its_two_ends_eV": {"r²SCAN": [1.15, 0.47]}, "top_over_the_lowest_form_eV": {"r²SCAN": 2.78}}, {"hop": 3, "between_forms": ["C", "one that isn't listed"], "atoms_that_move_A": [["N", 2.96]], "N_at_the_top": {"height_A": 1.29, "neighbours_A": {"Ta": [1.99, 1.99, 2.18]}, "next_atom_beyond_those_A": 2.75, "Voronoi_volume_A3": 15.5, "Bader_charge_e": -1.58}, "top_over_the_lowest_form_eV": {"r²SCAN": 3.15}}, {"hop": 4, "between_forms": ["F", "D"], "atoms_that_move_A": [["N", 2.09]], "N_at_the_top": {"height_A": 1.02, "neighbours_A": {"Ta": [2.09, 2.12]}, "next_atom_beyond_those_A": 2.52, "Voronoi_volume_A3": 15.5, "Bader_charge_e": -1.54}, "top_over_its_two_ends_eV": {"r²SCAN": [1.89, 2.37]}, "top_over_the_lowest_form_eV": {"r²SCAN": 3.25}}, {"hop": 5, "between_forms": ["H", "B"], "atoms_that_move_A": [["N", 2.87], ["Cl", 0.87]], "Cl_at_the_top": {"height_A": 0.08, "neighbours_A": {"Ta": [2.36, 2.39, 2.43, 2.81], "N": [2.54, 2.6, 2.8]}, "next_atom_beyond_those_A": 2.98, "Voronoi_volume_A3": 15.5, "Bader_charge_e": -0.86, "moment_muB": 0.0}, "top_over_its_two_ends_eV": {"r²SCAN": [1.78, 2.85]}, "top_over_the_lowest_form_eV": {"r²SCAN": 3.56}}], "lowest_route_along_[1-100]": {"hops_in_a_repeat": 18, "repeat_A": {"[1-100]": 5.09, "[11-2-3]": 0.0}, "highest_hop": 5, "migration_barrier_eV": {"r²SCAN": 3.56, "PBEsol": 3.35, "RPBE": 3.19}}, "lowest_route_along_[11-2-3]": {"hops_in_a_repeat": 22, "repeat_A": {"[1-100]": 0.0, "[11-2-3]": 4.12}, "highest_hop": 4, "migration_barrier_eV": {"r²SCAN": 3.25, "PBEsol": 3.11, "RPBE": 2.95}}}], "result": {"in the perfect crystal": {"migration_barrier_eV": {"r²SCAN": 4.24, "PBEsol": 3.74, "RPBE": 3.64}}, "along [1-100]": {"migration_barrier_eV": {"r²SCAN": 3.56, "PBEsol": 3.35, "RPBE": 3.19}}, "along [11-2-3]": {"migration_barrier_eV": {"r²SCAN": 3.25, "PBEsol": 3.11, "RPBE": 2.95}}, "segregation_energy_eV_negative_if_bound": {"r²SCAN": -5.2, "PBEsol": -5.01, "RPBE": -4.85}, "easiest_top_over_the_lowest_state_in_the_perfect_crystal_eV": {"r²SCAN": -1.95, "PBEsol": -1.9, "RPBE": -1.9}, "easiest_direction_less_the_perfect_crystal_eV": {"r²SCAN": -0.99, "PBEsol": -0.63, "RPBE": -0.68}, "agreement": "The methods agree on the sign. In r²SCAN, PBEsol and RPBE the migration barrier is lower along the boundary. They span 0.36 eV, or 36% of the largest.", "with_the_segregation_energy_counted": {"about": "That difference plus the segregation energy is the change in the activation energy of the flux that this defect carries, while it's dilute and in equilibrium with the perfect crystal. A strongly bound one soon fills its sites, and then gains less. Another defect may carry more.", "easiest_direction_less_the_perfect_crystal_eV": {"r²SCAN": -6.19, "PBEsol": -5.64, "RPBE": -5.54}, "agreement": "The methods agree on the sign. In r²SCAN, PBEsol and RPBE that flux has a lower activation energy along the boundary. They span 0.65 eV, or 11% of the largest."}, "log10_rates": {"about": "The common logarithm of (kT/h) exp(−E/kT), per second, with that migration barrier as E. The prefactor is assumed, and entropies and correlation are left out, so it may be off by a few powers of ten. It's for a defect that is already there.", "at_100_C": {"easiest direction": {"r²SCAN": -31.0, "PBEsol": -29.1, "RPBE": -27.0, "spread": 4.0}, "perfect crystal": {"r²SCAN": -44.4, "PBEsol": -37.6, "RPBE": -36.3, "spread": 8.1}}, "at_400_C": {"easiest direction": {"r²SCAN": -11.2, "PBEsol": -10.1, "RPBE": -8.9, "spread": 2.3}, "perfect crystal": {"r²SCAN": -18.6, "PBEsol": -14.9, "RPBE": -14.1, "spread": 4.5}}}}, "structures": {"of": "Cl in place of N, with one N vacancy, at the boundary, relaxed in r²SCAN", "cell_A": [[5.0862, 8.2328, 0.0], [-5.0862, 8.2328, 0.0], [0.0, 0.0, 28.5734]], "boundary_at_z_A": 14.29, "symbols": "Ta Ta Ta Ta Ta Ta Ta Ta Ta Ta Ta Ta Ta Ta Ta Ta N N N N N N N N Ta Ta Ta Ta Ta Ta Ta Ta Ta Ta Ta Ta Ta Ta Ta Ta Ta Ta Ta Ta Ta Ta Ta Ta Ta Ta Ta Ta Ta Ta Ta Ta Ta Ta Ta Ta Ta Ta Ta Ta Ta Ta Ta Ta Ta Ta Ta Ta Ta Ta Ta Ta Ta Ta Ta Ta Ta Ta Ta Ta Ta Ta Ta Ta Ta Ta Ta Ta Ta Ta Ta Ta Ta Ta Ta Ta Ta Ta Ta Ta Ta Ta Ta Ta Ta Ta Ta Ta N N N N N N N N N N N N N N N N N N N N N N N N N N N N N N N N N N N N N N N N N N N N N N N N N N N N N N N N N N N N N N N N N N N N N N N N N N N N N N N N N N N N N N N N N N N N N N Cl", "lowest_form_A": [[1.9, 0.88, 0.98], [4.6, 1.99, 1.97], [0.49, 4.05, 26.61], [3.19, 2.94, 27.6], [1.9, 5.0, 0.98], [4.6, 6.11, 1.97], [0.49, 8.16, 26.61], [3.19, 7.05, 27.6], [1.9, 9.11, 0.98], [4.6, 10.22, 1.97], [0.49, 12.28, 26.61], [3.19, 11.17, 27.6], [1.9, 13.23, 0.98], [4.6, 14.34, 1.97], [0.49, 16.4, 26.61], [3.19, 15.29, 27.6], [2.83, 2.82, 1.04], [2.25, 0.76, 27.53], [2.83, 6.94, 1.04], [2.25, 4.88, 27.53], [2.83, 11.05, 1.04], [2.25, 8.99, 27.53], [2.83, 15.17, 1.04], [2.25, 13.11, 27.53], [2.03, 2.99, 3.03], [4.59, 4.06, 4.05], [2.04, 0.98, 5.09], [4.58, 2.03, 6.12], [2.04, 3.08, 7.14], [4.58, 0.01, 8.17], [2.03, 1.06, 9.21], [4.6, 2.09, 10.23], [2.03, 3.19, 11.26], [4.58, 0.05, 12.28], [1.97, 1.1, 13.26], [3.17, 3.24, 15.26], [0.53, 2.16, 16.28], [3.06, 1.14, 17.32], [0.49, 0.08, 18.32], [3.04, 3.14, 19.38], [0.5, 2.09, 20.4], [3.05, 1.04, 21.43], [0.5, 4.11, 22.46], [3.04, 3.06, 23.48], [0.5, 2.01, 24.52], [3.06, 0.94, 25.54], [2.03, 7.1, 3.03], [4.59, 8.18, 4.05], [2.04, 5.1, 5.09], [4.58, 6.15, 6.12], [2.04, 7.2, 7.14], [4.58, 4.12, 8.17], [2.04, 5.16, 9.19], [4.58, 6.19, 10.22], [2.03, 7.27, 11.25], [4.63, 4.13, 12.34], [1.94, 5.26, 13.3], [3.13, 7.34, 15.27], [0.48, 6.25, 16.24], [3.06, 5.25, 17.31], [0.49, 4.19, 18.33], [3.04, 7.26, 19.37], [0.5, 6.21, 20.4], [3.05, 5.16, 21.43], [0.5, 8.23, 22.46], [3.04, 7.17, 23.48], [0.5, 6.13, 24.52], [3.06, 5.05, 25.54], [2.03, 11.22, 3.03], [4.59, 12.29, 4.05], [2.04, 9.22, 5.09], [4.58, 10.26, 6.12], [2.04, 11.31, 7.15], [4.58, 8.24, 8.18], [2.06, 9.29, 9.22], [4.6, 10.34, 10.3], [2.06, 11.39, 11.3], [4.6, 8.15, 12.34], [1.8, 9.32, 13.32], [3.05, 11.59, 15.21], [0.5, 10.4, 16.24], [3.05, 9.39, 17.29], [0.5, 8.3, 18.33], [3.04, 11.38, 19.37], [0.5, 10.32, 20.39], [3.05, 9.28, 21.42], [0.5, 12.34, 22.46], [3.04, 11.29, 23.48], [0.5, 10.25, 24.52], [3.06, 9.17, 25.54], [2.03, 15.34, 3.03], [4.59, 16.41, 4.05], [2.04, 13.33, 5.09], [4.58, 14.38, 6.11], [2.04, 15.43, 7.14], [4.59, 12.35, 8.18], [2.05, 13.4, 9.21], [4.59, 14.44, 10.21], [2.03, 15.5, 11.23], [4.55, 12.58, 12.42], [1.91, 13.61, 13.34], [3.19, 15.61, 15.26], [0.47, 14.52, 16.24], [3.05, 13.5, 17.31], [0.49, 12.43, 18.33], [3.04, 15.5, 19.37], [0.5, 14.44, 20.39], [3.05, 13.39, 21.42], [0.5, 16.46, 22.46], [3.04, 15.41, 23.48], [0.5, 14.36, 24.52], [3.06, 13.28, 25.54], [0.36, 3.98, 2.12], [2.88, 0.92, 3.0], [0.33, 2.0, 4.05], [2.88, 3.04, 5.09], [0.34, 4.09, 6.12], [2.89, 1.02, 7.14], [0.34, 2.06, 8.19], [2.89, 3.11, 9.2], [0.32, 0.03, 10.24], [2.9, 1.12, 11.27], [2.82, 3.31, 13.24], [2.28, 1.3, 15.33], [4.72, 0.14, 16.4], [2.2, 3.2, 17.3], [4.76, 2.13, 18.34], [2.2, 1.09, 19.37], [4.74, 0.04, 20.4], [2.2, 3.1, 21.43], [4.74, 2.05, 22.46], [2.2, 0.99, 23.48], [4.76, 4.07, 24.52], [2.2, 2.99, 25.57], [4.72, 1.93, 26.45], [0.36, 8.1, 2.12], [2.88, 5.04, 3.0], [0.33, 6.11, 4.05], [2.89, 7.15, 5.09], [0.34, 8.2, 6.11], [2.89, 5.14, 7.14], [0.34, 6.18, 8.16], [2.88, 7.24, 9.2], [0.34, 4.17, 10.21], [2.89, 5.22, 11.28], [0.35, 6.28, 12.14], [2.8, 7.4, 13.26], [2.24, 5.4, 15.33], [4.72, 4.28, 16.4], [2.19, 7.33, 17.29], [4.75, 6.26, 18.33], [2.2, 5.21, 19.37], [4.74, 4.15, 20.4], [2.2, 7.22, 21.42], [4.74, 6.17, 22.46], [2.2, 5.11, 23.48], [4.76, 8.18, 24.52], [2.2, 7.1, 25.57], [4.72, 6.05, 26.45], [0.36, 12.22, 2.12], [2.88, 9.15, 3.0], [0.33, 10.23, 4.05], [2.89, 11.27, 5.09], [0.35, 12.32, 6.12], [2.89, 9.25, 7.15], [0.35, 10.29, 8.18], [2.9, 11.34, 9.22], [0.34, 8.27, 10.22], [2.91, 9.34, 11.35], [0.36, 10.38, 12.14], [2.24, 9.53, 15.3], [4.71, 8.4, 16.37], [2.18, 11.46, 17.28], [4.75, 10.37, 18.33], [2.2, 9.32, 19.36], [4.74, 8.27, 20.39], [2.2, 11.33, 21.42], [4.74, 10.28, 22.46], [2.2, 9.23, 23.48], [4.76, 12.3, 24.52], [2.2, 11.22, 25.57], [4.72, 10.16, 26.45], [0.36, 16.33, 2.12], [2.88, 13.27, 3.0], [0.33, 14.34, 4.05], [2.88, 15.38, 5.09], [0.34, 16.44, 6.12], [2.89, 13.37, 7.15], [0.34, 14.41, 8.17], [2.88, 15.47, 9.19], [0.34, 12.38, 10.24], [2.88, 13.48, 11.27], [0.35, 14.48, 12.14], [2.88, 15.66, 13.21], [2.22, 13.67, 15.35], [4.71, 12.49, 16.37], [2.2, 15.57, 17.29], [4.75, 14.48, 18.33], [2.19, 13.44, 19.37], [4.74, 12.38, 20.4], [2.2, 15.45, 21.43], [4.74, 14.4, 22.46], [2.2, 13.34, 23.48], [4.76, 16.41, 24.52], [2.2, 15.34, 25.57], [4.72, 14.28, 26.45], [-0.34, 2.24, 13.89]], "top_of_the_easiest_route_A": [[1.9, 0.88, 0.98], [4.6, 1.99, 1.97], [0.49, 4.05, 26.61], [3.19, 2.94, 27.6], [1.9, 5.0, 0.98], [4.6, 6.11, 1.97], [0.49, 8.16, 26.61], [3.19, 7.05, 27.6], [1.9, 9.11, 0.98], [4.6, 10.22, 1.97], [0.49, 12.28, 26.61], [3.19, 11.17, 27.6], [1.9, 13.23, 0.98], [4.6, 14.34, 1.97], [0.49, 16.4, 26.61], [3.19, 15.29, 27.6], [2.83, 2.82, 1.04], [2.25, 0.76, 27.53], [2.83, 6.94, 1.04], [2.25, 4.88, 27.53], [2.83, 11.05, 1.04], [2.25, 8.99, 27.53], [2.83, 15.17, 1.04], [2.25, 13.11, 27.53], [2.02, 2.99, 3.03], [4.58, 4.06, 4.06], [2.03, 0.99, 5.09], [4.57, 2.04, 6.12], [2.02, 3.08, 7.15], [4.56, 0.02, 8.18], [2.01, 1.07, 9.22], [4.57, 2.11, 10.24], [2.0, 3.19, 11.28], [4.57, 0.06, 12.32], [1.98, 1.11, 13.26], [3.3, 3.16, 15.25], [0.61, 2.11, 16.25], [3.1, 1.12, 17.33], [0.52, 0.06, 18.33], [3.06, 3.13, 19.37], [0.52, 2.09, 20.39], [3.06, 1.04, 21.43], [0.52, 4.1, 22.45], [3.06, 3.05, 23.48], [0.51, 2.01, 24.52], [3.06, 0.93, 25.54], [2.02, 7.1, 3.03], [4.58, 8.18, 4.06], [2.03, 5.1, 5.09], [4.57, 6.16, 6.12], [2.02, 7.2, 7.15], [4.56, 4.13, 8.17], [2.01, 5.17, 9.21], [4.55, 6.2, 10.22], [1.99, 7.28, 11.29], [4.54, 4.18, 12.33], [1.82, 5.26, 13.43], [3.04, 7.36, 15.26], [0.5, 6.24, 16.17], [3.07, 5.22, 17.29], [0.54, 4.18, 18.3], [3.06, 7.25, 19.35], [0.52, 6.2, 20.39], [3.06, 5.15, 21.42], [0.52, 8.22, 22.46], [3.06, 7.17, 23.48], [0.51, 6.13, 24.52], [3.06, 5.05, 25.54], [2.02, 11.22, 3.03], [4.58, 12.3, 4.06], [2.03, 9.22, 5.09], [4.57, 10.27, 6.12], [2.02, 11.31, 7.15], [4.56, 8.25, 8.19], [2.03, 9.3, 9.22], [4.58, 10.34, 10.28], [2.01, 11.42, 11.27], [4.58, 8.15, 12.34], [1.8, 9.42, 13.31], [3.24, 11.64, 15.27], [0.54, 10.34, 16.27], [3.1, 9.38, 17.28], [0.53, 8.28, 18.34], [3.08, 11.38, 19.34], [0.53, 10.32, 20.39], [3.07, 9.27, 21.42], [0.52, 12.34, 22.45], [3.06, 11.28, 23.48], [0.51, 10.24, 24.52], [3.06, 9.17, 25.54], [2.02, 15.34, 3.03], [4.58, 16.41, 4.06], [2.03, 13.34, 5.09], [4.57, 14.39, 6.12], [2.02, 15.44, 7.15], [4.56, 12.36, 8.19], [2.02, 13.41, 9.19], [4.56, 14.45, 10.24], [2.0, 15.52, 11.24], [4.51, 12.5, 12.36], [1.83, 13.57, 13.33], [3.17, 15.6, 15.28], [0.45, 14.49, 16.21], [3.04, 13.54, 17.32], [0.52, 12.41, 18.33], [3.07, 15.48, 19.38], [0.52, 14.44, 20.39], [3.06, 13.38, 21.43], [0.52, 16.45, 22.45], [3.06, 15.4, 23.48], [0.51, 14.36, 24.52], [3.06, 13.28, 25.54], [0.36, 3.98, 2.12], [2.88, 0.92, 3.01], [0.32, 2.0, 4.06], [2.87, 3.04, 5.09], [0.33, 4.09, 6.12], [2.87, 1.03, 7.15], [0.32, 2.07, 8.19], [2.86, 3.12, 9.21], [0.3, 0.04, 10.25], [2.88, 1.13, 11.28], [2.78, 3.33, 13.27], [2.34, 1.24, 15.33], [4.76, 0.11, 16.42], [2.24, 3.19, 17.26], [4.79, 2.12, 18.35], [2.22, 1.08, 19.38], [4.76, 0.03, 20.4], [2.22, 3.09, 21.42], [4.76, 2.04, 22.46], [2.21, 0.99, 23.48], [4.77, 4.06, 24.52], [2.21, 2.98, 25.57], [4.73, 1.93, 26.45], [0.36, 8.1, 2.12], [2.88, 5.04, 3.01], [0.32, 6.12, 4.05], [2.87, 7.16, 5.09], [0.33, 8.21, 6.12], [2.87, 5.14, 7.15], [0.32, 6.19, 8.18], [2.86, 7.24, 9.22], [0.3, 4.18, 10.24], [2.84, 5.24, 11.33], [0.31, 6.27, 12.2], [2.75, 7.45, 13.27], [4.75, 4.23, 16.42], [2.22, 7.31, 17.3], [4.77, 6.23, 18.32], [2.22, 5.19, 19.36], [4.76, 4.14, 20.39], [2.22, 7.21, 21.42], [4.76, 6.16, 22.45], [2.21, 5.11, 23.48], [4.77, 8.18, 24.52], [2.21, 7.1, 25.57], [4.73, 6.05, 26.45], [0.36, 12.22, 2.12], [2.88, 9.15, 3.01], [0.32, 10.23, 4.05], [2.87, 11.27, 5.09], [0.33, 12.32, 6.12], [2.87, 9.26, 7.16], [0.33, 10.3, 8.18], [2.87, 11.36, 9.21], [0.32, 8.28, 10.24], [2.88, 9.35, 11.33], [0.33, 10.44, 12.17], [2.72, 11.7, 13.27], [2.26, 9.52, 15.31], [4.75, 8.36, 16.38], [2.23, 11.46, 17.26], [4.79, 10.36, 18.31], [2.23, 9.32, 19.36], [4.76, 8.26, 20.39], [2.22, 11.33, 21.42], [4.76, 10.28, 22.45], [2.21, 9.22, 23.48], [4.77, 12.3, 24.52], [2.21, 11.22, 25.57], [4.73, 10.16, 26.45], [0.36, 16.34, 2.12], [2.88, 13.27, 3.01], [0.32, 14.35, 4.05], [2.87, 15.39, 5.09], [0.33, 16.44, 6.12], [2.87, 13.37, 7.15], [0.32, 14.42, 8.17], [2.86, 15.48, 9.2], [0.3, 12.4, 10.23], [2.84, 13.49, 11.26], [0.31, 14.49, 12.14], [2.86, 15.64, 13.23], [2.24, 13.65, 15.35], [5.1, 12.59, 15.3], [2.21, 15.56, 17.29], [4.76, 14.47, 18.35], [2.21, 13.43, 19.38], [4.76, 12.38, 20.39], [2.21, 15.44, 21.43], [4.76, 14.39, 22.46], [2.21, 13.34, 23.48], [4.77, 16.41, 24.52], [2.21, 15.33, 25.57], [4.73, 14.28, 26.45], [-0.28, 1.89, 13.94]]}, "notes_on_the_results": {"doubts": ["For Cl in place of N, with one N vacancy, in the perfect crystal: the final single point at its lowest form is magnetic, which lowers it by 0.13 eV in r²SCAN, and it wasn't relaxed in that state."]}, "run_times": ["search for forms and paths on the learned potential PET-MAD (207 atoms): 12,452 s on 16 vCPUs (AMD EPYC).", "r²SCAN relaxations of forms, paths and saddles in the DFT code, 23 runs (207 atoms): 23 to 466 s each on one H100.", "force constants on the learned potential PET-MAD, from which DFT's optimiser starts, 20 runs (207 atoms): 46 to 273 s each on 8 vCPUs (AMD EPYC, Intel Xeon).", "search for forms and paths on the learned potential PET-MAD, 15 runs (127 to 207 atoms): 3 to 3,466 s each on 8 vCPUs (AMD EPYC, Intel Xeon).", "r²SCAN single point, with a search for lower electronic states, in the DFT code, 19 runs (127 to 207 atoms): 55 to 451 s each on one H100.", "PBEsol stresses of the perfect crystal, for its lattice, in the DFT code (2 atoms): 7 s on 16 vCPUs (AMD EPYC).", "PBEsol single point, with a search for lower electronic states, in the DFT code, 6 runs (127 to 207 atoms): 27 to 63 s each on one H100.", "RPBE stresses of the perfect crystal, for its lattice, in the DFT code (2 atoms): 10 s on 16 vCPUs (AMD EPYC).", "RPBE single point, with a search for lower electronic states, in the DFT code, 6 runs (127 to 207 atoms): 26 to 55 s each on one H100.", "r²SCAN single point, with a search for lower electronic states, in the DFT code, 2 runs (128 to 208 atoms): 491 to 5,314 s each on 16 vCPUs (AMD EPYC).", "PBEsol single point, with a search for lower electronic states, in the DFT code, 2 runs (128 to 208 atoms): 308 to 922 s each on 16 vCPUs (AMD EPYC).", "RPBE single point, with a search for lower electronic states, in the DFT code, 2 runs (128 to 208 atoms): 261 to 1,080 s each on 16 vCPUs (AMD EPYC).", "r²SCAN relaxations of forms, paths and saddles in the DFT code, 11 runs (127 atoms): 400 to 5,904 s each on 8 vCPUs (AMD EPYC 9755)."]}